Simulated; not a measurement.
{"series": "Adsorption of the compounds MMe3 on bare anatase TiO₂(101), beyond DFT", "what_changes": "the central atom M", "about": "These values are gathered from the members' own records, and the series may have further members that aren't given here. A pair of members is compared in the methods that have both. The methods disagree on it if two put it in opposite orders, each by more than any stated margin, and it's otherwise too close to tell if one is within that margin. Signs are counted likewise. A percentage is null where the mean size is within the margin. Agreement between methods doesn't show that they're right.", "quantities": [{"quantity": "adsorption energy, in eV", "methods_and_checks": ["Plane-wave PAW DFT, with one adsorbate in a periodic slab's cell. A learned potential proposed the poses, r²SCAN+rVV10 relaxed the best, and the other functionals took its lowest structure, which they relaxed again on metals and left as it was elsewhere, so another form may be lower in them. Each value is for the lowest structure found in which the adsorbate stays whole, counted from the clean slab and the free adsorbate, and is negative for binding. A member that reacted in every start, or in effect in its lowest structure, is missing. Reactions weren't searched for and no barrier was calculated, so a member with no remark on a lower product may be only metastable too. Members can also differ in their cell, as each one's coverage shows, and unlike surfaces in their slab's thickness and in how fully they're ended. The methods beyond DFT are single points on r²SCAN+rVV10's structures. The RPA takes the whole slab and PBEsol's orbitals, and rSE adds renormalised single excitations. A CCSD(T)-corrected value is RPA+rSE's on the slab, or failing that r²SCAN+rVV10's, plus CCSD(T)'s difference from it on a capped cluster."], "members": [{"member": "AlMe3", "note": "0.9 per nm²; Al bonded to the surface's O at 1.82 Å; counted from the monomer, though its vapour can be largely dimers; in r²SCAN+rVV10 its class is unchecked against measurements; in RPA+rSE its class is unchecked against measurements", "RPA+rSE": -1.79, "RPA": -1.34, "r²SCAN+rVV10": -1.65, "rev-vdW-DF2": -1.37, "RPBE-D3": -1.37, "HSE06-D3": -1.8, "ωB97M-V": -1.59}, {"member": "GaMe3", "note": "0.9 per nm²; Ga bonded to the surface's O at 2.13 Å; in r²SCAN+rVV10 its class is unchecked against measurements; in RPA+rSE its class is unchecked against measurements", "RPA+rSE": -1.35, "RPA": -0.86, "r²SCAN+rVV10": -1.13, "rev-vdW-DF2": -0.85, "RPBE-D3": -1.0, "HSE06-D3": -1.21, "ωB97M-V": -1.11}, {"member": "InMe3", "note": "0.9 per nm²; In bonded to the surface's O at 2.35 Å; in r²SCAN+rVV10 its class is unchecked against measurements; in RPA+rSE its class is unchecked against measurements", "RPA+rSE": -1.4, "RPA": -0.91, "r²SCAN+rVV10": -1.2, "rev-vdW-DF2": -0.89, "RPBE-D3": -1.02, "HSE06-D3": -1.28, "ωB97M-V": -1.18}], "agreement": {"margin": 0.05, "all methods": {"on_each_member's_sign": {"agree": 3, "disagree": 0}, "on_each_pair's_order": {"agree": 2, "disagree": 0, "too_close_to_tell": 1}}, "RPA against RPA+rSE": {"on_each_member's_sign": {"agree": 3, "disagree": 0}, "on_each_pair's_order": {"agree": 2, "disagree": 0, "too_close_to_tell": 1}, "mean_difference": 0.477, "mean_absolute_difference_as_percent_of_the_mean_size": 31.5, "mean_absolute_difference_in_changes_between_members_as_percent_of_their_mean_size": 9.1}, "r²SCAN+rVV10 against RPA+rSE": {"on_each_member's_sign": {"agree": 3, "disagree": 0}, "on_each_pair's_order": {"agree": 2, "disagree": 0, "too_close_to_tell": 1}, "mean_difference": 0.187, "mean_absolute_difference_as_percent_of_the_mean_size": 12.3, "mean_absolute_difference_in_changes_between_members_as_percent_of_their_mean_size": 18.2}, "rev-vdW-DF2 against RPA+rSE": {"on_each_member's_sign": {"agree": 3, "disagree": 0}, "on_each_pair's_order": {"agree": 2, "disagree": 0, "too_close_to_tell": 1}, "mean_difference": 0.477, "mean_absolute_difference_as_percent_of_the_mean_size": 31.5, "mean_absolute_difference_in_changes_between_members_as_percent_of_their_mean_size": 20.5}, "RPBE-D3 against RPA+rSE": {"on_each_member's_sign": {"agree": 3, "disagree": 0}, "on_each_pair's_order": {"agree": 2, "disagree": 0, "too_close_to_tell": 1}, "mean_difference": 0.383, "mean_absolute_difference_as_percent_of_the_mean_size": 25.3, "mean_absolute_difference_in_changes_between_members_as_percent_of_their_mean_size": 15.9}, "HSE06-D3 against RPA+rSE": {"on_each_member's_sign": {"agree": 3, "disagree": 0}, "on_each_pair's_order": {"agree": 2, "disagree": 0, "too_close_to_tell": 1}, "mean_difference": 0.0833, "mean_absolute_difference_as_percent_of_the_mean_size": 5.9, "mean_absolute_difference_in_changes_between_members_as_percent_of_their_mean_size": 34.1}, "ωB97M-V against RPA+rSE": {"on_each_member's_sign": {"agree": 3, "disagree": 0}, "on_each_pair's_order": {"agree": 2, "disagree": 0, "too_close_to_tell": 1}, "mean_difference": 0.22, "mean_absolute_difference_as_percent_of_the_mean_size": 14.5, "mean_absolute_difference_in_changes_between_members_as_percent_of_their_mean_size": 9.1}}}]}